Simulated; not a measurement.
{"property": "local vibrational modes of a defect", "host": "In₀.₅Ga₀.₅As, with In and Ga in alternate (001) planes (the real alloy is mostly random)", "formula": "InGaAs2", "defect": "C on a site of As paired with Sn on a site of In", "symbol": "C_As–Sn_In", "charge": "0", "space_group_of_the_host": "P-4m2", "series": ["Local modes of C on a site of As paired with another defect, in In₀.₅Ga₀.₅As, with In and Ga in alternate (001) planes (the real alloy is mostly random)", "Local modes of C_As–Sn_In in In₀.₅Ga₀.₅As, with In and Ga in alternate (001) planes (the real alloy is mostly random), by charge", "Local modes of C_As–Sn_In(0) across hosts"], "method": "Every value is calculated by DFT, and not measured, in the plane-wave PAW program VASP 6.6.1, and is in the meta-GGA r²SCAN unless it's under another method's name. The cell has 64 sites, on the lattice of r²SCAN in our DFT code, with a shifted 2×2×2 k-mesh, a cutoff of 500 eV and the PAW files As_GW, C_GW_new, Ga_d_GW, In_d and Sn_d. Each run began with a rough one in PBEsol. The form and spin that it starts from were the lowest at this charge in HSE06, in a search of many sites, shapes and spins in our DFT code, on an earlier build, in which this charge is stable for some Fermi levels. That leaves out states whose carrier spreads into the host's bands. Such a search misses a lower form in about 4% of cases. r²SCAN relaxed that start, and moved the light atom (C#1) by ±0.02 Å along three axes. The other force constants began as the perfect supercell's in r²SCAN, with guessed springs for new bonds. Those that a local mode needs were then calculated, by further moves along it, until at least 95% of it lay along calculated moves. That analysis is by our own code. To compare methods, r²SCAN, the screened hybrid HSE06 and the GGAs PBEsol and RPBE were each set to relax the defect in a cell of 64 sites with one k-point, and to move it there along the highest of those modes, up to three (only the highest of a degenerate set), allowing for a small change in their shape. All keep that one lattice. Each method's own would change its values. There is no dispersion term, spin–orbit coupling, temperature or zero-point expansion of the lattice.", "lab_check": "For modes of heavier atoms, r²SCAN passed a check against 45 measured lines in semiconductors, with none in an oxide. It found no mode for one. Its harmonic values of the rest were 2.0% off on average and 9% at worst, and its changes between defects in one host were 8% off, with the right sign in 269 of the 270 that were over 3%. HSE06 was about 2% off, and PBEsol and RPBE 3 to 4% too low. Over both H and heavier atoms, 45 isotope shifts were 4.6% off. Most of the measured lines were read in abstracts, reviews and tables, and no mode in a gap of the host's bands was among them.", "known_error": "No larger cell was tried in this host. In silicon, a cell of this size with this k-mesh mostly gave wavenumbers up to 3% lower than one of 216 sites, and another structure for H beside Pt or Ag. Harder PAW files at 950 eV changed 115 defects' modes by 0.5% on average and 7% at most. Moving every atom changed three defects' by at most 0.2%. A mode near a band's edge can count as local in one cell and not in another, and one can be missed if it's weakly localised, above all in a gap, or if it lies mostly on a displaced neighbour. Under 1,000 cm⁻¹ HSE06's values, which come from its forces, are now and then rough. ", "definitions": "A local mode here lies outside the perfect crystal's phonon bands (over 1% above their top, or in a gap and 2.5% clear of them), and has at least 30% of its kinetic energy on the light atoms and their neighbours. The defect's other atoms may have modes of their own, which are given apart, and only where they were calculated and lie over 2% above the bands. The point group is that of the atoms within about 3 Å of the defect, to 0.05 Å. Modes that it makes degenerate are given as one, at their mean, since the cell's shape and its k-points can split them, and can lower the point group too. Wavenumbers are harmonic unless they're called anharmonic, and are for each element's commonest isotope. Whether a mode shows in infrared absorption or Raman scattering isn't calculated. A light atom's force constants and own wavenumbers are with every other atom held, along its three principal axes, and aren't lines of a spectrum. Its quartiles are those of the wavenumbers among which its kinetic energy along that axis is shared once all atoms move. Inside the host's bands these are rough, since they rest mostly on the perfect crystal's force constants, and are no sharp lines. A small v is a vacancy.", "notes": ["The perfect host's force constants were partly calculated with the PAW file In_d_GW in place of In_d."], "structure_in_r²SCAN": {"shape": "One C lies on a 4-fold site of As, with 2 Ga at 2.09 Å, 1 Sn at 2.23 Å and 1 In at 2.28 Å. One Sn lies 0.34 Å from a 4-fold site of In, with 1 C at 2.23 Å and 3 As at 2.66 to 2.68 Å. Those two atoms are 2.23 Å apart.", "point_group": "Cs", "atoms_Å": {"C#1": "0.000 0.000 0.000", "Ga#2": "1.732 -0.023 1.166", "Ga#3": "-1.732 -0.024 1.166", "Sn#4": "0.001 1.772 -1.354", "In#5": "0.000 -1.838 -1.349"}, "largest_force_left_eV/Å": 0.008}, "electrons_in_r²SCAN": {"net_spin_μB": 0, "least_gap_within_one_spin_at_the_k_point_eV": 1.22, "energies_of_other_net_spins_above_it_unrelaxed_with_64_sites_and_one_k_point_eV": {"2 μB": 1.18}}, "top_of_the_host's_phonon_bands_in_r²SCAN": "267 cm⁻¹, from the force constants of a perfect cell of 216 sites. Those lack the long-range field of the longest longitudinal optical waves, which may lie higher, or in a gap. Without that field a gap among the optical bands can also close, and a mode in it then isn't listed.", "local_modes": [{"r²SCAN_wavenumber_cm⁻¹": 521, "degeneracy": 1, "lies": "95% above the host's phonon bands", "shares_of_its_kinetic_energy": {"C#1": 0.95, "Sn#4": 0.02}, "moves_for_a_longest_of_1": {"C#1": "0.05 -0.58 0.81"}, "changes_of_bonds_with_those_moves": {"C#1–Ga#2": -0.54, "C#1–Ga#3": -0.46, "C#1–Sn#4": 1.0}, "direction_of_C#1's_move": "35° from the c axis", "isotopes_in_r²SCAN": [{"change": "¹³C in place of ¹²C at C#1", "wavenumber_cm⁻¹": 501, "shift_cm⁻¹": -19.5}], "by_method_with_64_sites_and_one_k_point_cm⁻¹": {"r²SCAN": 533, "HSE06": 547, "PBEsol": 526, "RPBE": 535}, "methods'_range_as_%_of_their_mean": 4.0}, {"r²SCAN_wavenumber_cm⁻¹": 519, "degeneracy": 1, "lies": "94% above the host's phonon bands", "shares_of_its_kinetic_energy": {"C#1": 0.94, "Ga#3": 0.03, "Ga#2": 0.03}, "moves_for_a_longest_of_1": {"C#1": "1.00 0.02 -0.04", "Ga#2": "-0.06 0.00 -0.03", "Ga#3": "-0.07 0.00 0.03"}, "changes_of_bonds_with_those_moves": {"C#1–Ga#2": -0.87, "C#1–Ga#3": 0.92}, "direction_of_C#1's_move": "88° from the c axis", "isotopes_in_r²SCAN": [{"change": "¹³C in place of ¹²C at C#1", "wavenumber_cm⁻¹": 500, "shift_cm⁻¹": -19.2}], "by_method_with_64_sites_and_one_k_point_cm⁻¹": {"r²SCAN": 526, "HSE06": 538, "PBEsol": 522, "RPBE": 529}, "methods'_range_as_%_of_their_mean": 3.1}, {"r²SCAN_wavenumber_cm⁻¹": 503, "degeneracy": 1, "lies": "88% above the host's phonon bands", "motion": "It mainly stretches In#5–C#1.", "shares_of_its_kinetic_energy": {"C#1": 0.96, "In#5": 0.02}, "moves_for_a_longest_of_1": {"C#1": "0.00 0.82 0.57"}, "changes_of_bonds_with_those_moves": {"C#1–Ga#2": -0.34, "C#1–Ga#3": -0.34, "C#1–Sn#4": -0.32, "C#1–In#5": 1.05}, "direction_of_C#1's_move": "55° from the c axis", "isotopes_in_r²SCAN": [{"change": "¹³C in place of ¹²C at C#1", "wavenumber_cm⁻¹": 484, "shift_cm⁻¹": -18.9}], "by_method_with_64_sites_and_one_k_point_cm⁻¹": {"r²SCAN": 490, "HSE06": 497, "PBEsol": 475, "RPBE": 486}, "methods'_range_as_%_of_their_mean": 4.5}], "light_atoms_in_r²SCAN": [{"atom": "C#1", "neighbours_Å": {"Ga#2": 2.088, "Ga#3": 2.088, "Sn#4": 2.23, "In#5": 2.28}, "principal_axes": [{"axis": "0.02 -0.63 0.78", "force_constant_eV/Å²": 11.4, "own_wavenumber_cm⁻¹": 509, "quartiles_cm⁻¹": [520, 520, 520]}, {"axis": "-1.00 -0.01 0.02", "force_constant_eV/Å²": 11.2, "own_wavenumber_cm⁻¹": 505, "quartiles_cm⁻¹": [520, 520, 520]}, {"axis": "0.01 0.78 0.63", "force_constant_eV/Å²": 10.7, "own_wavenumber_cm⁻¹": 493, "quartiles_cm⁻¹": [500, 500, 500]}]}], "bonds_by_method_with_64_sites_and_one_k_point_Å": {"mean from C#1 to Ga#2 and Ga#3": {"r²SCAN": 2.086, "HSE06": 2.083, "PBEsol": 2.072, "RPBE": 2.077}}, "host_crystal": {"primitive_cell_Å": ["4.1530 0.0000 0.0000", "0.0000 4.1530 0.0000", "0.0000 0.0000 5.9224"], "supercell_matrices": {"64 sites": [[2, -2, 0], [2, 2, 0], [0, 0, 2]]}}, "run_times": ["r²SCAN relaxation, force constants and local modes, in VASP, in the small cell, on a 2×2×2 k-mesh (64 atoms): 3,604 s on 32 vCPUs (Intel Xeon).", "r²SCAN relaxation and displacements, in VASP, in the small cell (64 atoms): 999 s on 16 vCPUs (Intel Xeon).", "HSE06 relaxation and displacements, in VASP, in the small cell (64 atoms): 2,953 s on 32 vCPUs (AMD EPYC).", "PBEsol relaxation and displacements, in VASP, in the small cell (64 atoms): 721 s on 16 vCPUs (AMD EPYC).", "RPBE relaxation and displacements, in VASP, in the small cell (64 atoms): 617 s on 16 vCPUs (Intel Xeon).", "r²SCAN single point at another spin, in VASP, in the small cell (64 atoms): 165 s on 32 vCPUs (AMD EPYC)."]}